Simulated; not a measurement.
{"formula": "Cs3ScSb2", "space_group": "Ibam", "property": "orbital make-up of the electronic states", "method": {"name": "r²SCAN+rVV10, with Löwdin's projections of the states", "program": "our DFT code", "known_error": "In our tests on 61 crystals, our DFT code and VASP agreed within 0.05 eV on a centre and 1 point on a share nine times in ten, but another choice of orbitals often changes a share by 10 to 60% of itself, and typically moves a centre by 0.1 eV, or by 0.3 for an early metal's d and 0.7 for a metal's p."}, "notes": ["Our DFT code projects the states on free atoms' orbitals, made orthogonal by Löwdin's method, and our own script averages over energy, so counts and shares are approximate.", "A shell's centre is the mean energy of the middle 80% of its filled states, over all its element's atoms, and its marks are the means around their 10% and 90% points. Its count includes its share of the bonds, so a formally empty shell has one too.", "Energies are from the valence-band top, and states are counted down to −17 eV. A shell may have gaps between its marks, so its centre is a mean and needn't be a level. Weight in a distant band can pull a mark far out, and the centre too.", "The shares of the highest filled and the lowest empty state are means over any states that are degenerate with them. Those within 0.3 eV can differ, since a flatter band nearby can outweigh that state.", "The empty d shell of Cs isn't projected on, so the other atoms' shares take in part of that weight.", "The d shell of Sc is wide enough to take in part of the neighbours' states, so its weight in the filled states can be too high.", "These states are calculated without spin–orbit coupling, which would split Cs 5p and Sb 5p.", "The remaining notes are on the crystal's structure and ground state.", "Without spin–orbit coupling, a narrow gap in r²SCAN+rVV10 of a compound of Sb, Te, Hg or Tl can be too wide as well as too narrow."], "caution": "Some of these results are doubtful; see the notes after them.", "values": {"filled_shells": {"Cs 5p": {"electrons_per_atom": 6.0, "centre_eV": -9.84, "lower_mark_eV": -10.3, "upper_mark_eV": -9.5}, "Sc 3d": {"electrons_per_atom": 1.6, "centre_eV": -1.07, "lower_mark_eV": null, "upper_mark_eV": -0.7}, "Sb 5s": {"electrons_per_atom": 1.7, "centre_eV": -7.9, "lower_mark_eV": -8.8, "upper_mark_eV": -7.7}, "Sb 5p": {"electrons_per_atom": 4.5, "centre_eV": -1.08, "lower_mark_eV": -2.1, "upper_mark_eV": -0.6}}, "shares_within_0.3_eV_of_the_valence_band_top_percent": {"Sb 5p": 88, "Sc 3d": 4, "the rest": 8}, "shares_within_0.3_eV_of_the_conduction_band_bottom_percent": {"Sc 3d": 51, "Sb 5s": 3, "Sb 5p": 2, "the rest": 45}, "shares_of_the_highest_filled_state_percent": {"Sb 5p": 92, "Sc 3d": 1, "the rest": 7}, "shares_of_the_lowest_empty_state_percent": {"Sc 3d": 23, "Sb 5s": 10, "Sb 5p": 1, "the rest": 66}}, "structure": {"cell": {"a": 8.991, "b": 16.559, "c": 7.503}, "sites": [["Cs", "4a", 0, 0, 0.25], ["Cs", "8j", 0.2254, 0.3207, 0], ["Sc", "4b", 0.5, 0, 0.25], ["Sb", "8j", 0.1771, 0.592, 0]], "relaxed_in": "r²SCAN+rVV10", "starting_structure": "a guess, made by putting other elements into another crystal's structure, and relaxing or resizing it with learned potentials"}, "ground_state": {"method": "r²SCAN+rVV10", "program": "our DFT code", "energy_above_hull_meV_per_atom": 0, "magnetic_order": "none"}, "notes_on_the_results": {"notes": ["Part of Sc 3d lies far down, among the s bands, which pull its lower mark down to −4.8 eV, so that isn't given as a value.", "The highest energy at which Cs 5p holds most of the states is −9.23 eV, and the next band begins 0.80 eV above that.", "The rest of the states lies in shells that aren't named, such as most elements' outer s, or in no orbital, as between the atoms. At the conduction-band bottom it is so large that the named shells are a poor description. Most metals' empty p shells aren't projected on, so their neighbours' counts and shares take in part of that weight."]}, "run_times": {"this_property": ["Our DFT code, r²SCAN+rVV10 single point with density of states (12 atoms, 5×5×5 k-mesh, 8×8×8 k-mesh for the density of states): 32 s on 16 vCPUs (AMD EPYC)."]}}